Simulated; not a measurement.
{"formula": "Sc2TiNi3", "space_group": "Immm", "property": "orbital make-up of the electronic states", "method": {"name": "r²SCAN, with Löwdin's projections of the states", "program": "our DFT code", "known_error": "In our tests on 61 crystals, our DFT code and VASP agreed within 0.05 eV on a centre and 1 point on a share nine times in ten, but another choice of orbitals often changes a share by 10 to 60% of itself, and typically moves a centre by 0.1 eV, or by 0.3 for an early metal's d and 0.7 for a metal's p."}, "notes": ["Our DFT code projects the states on free atoms' orbitals, made orthogonal by Löwdin's method, and our own script averages over energy, so counts and shares are approximate.", "A shell's centre is the mean energy of the middle 80% of its filled states, over all its element's atoms, and its marks are the means around their 10% and 90% points. Its count includes its share of the bonds, so a formally empty shell has one too.", "Energies are from the Fermi level, and states are counted down to −12 eV, or −17 for Sc 3d and Ti 3d. A shell may have gaps between its marks, so its centre is a mean and needn't be a level. Weight in a distant band can pull a mark far out, and the centre too.", "Densities of states are of both spins, and are converged to about 5%, except beside narrow peaks and in dips. Those at the Fermi level are averaged over about 0.1 eV, so beside a steep edge they take in its tail.", "The rest of the states lies in shells that aren't named, such as most elements' outer s, or in no orbital, as between the atoms. Most metals' empty p shells aren't projected on, so their neighbours' counts and shares take in part of that weight.", "The d shell of Sc is wide enough to take in part of the neighbours' states, so its weight in the filled states and at the Fermi level can be too high."], "caution": "The crystal's structure or ground state is in some doubt; see the notes after the results.", "structure": {"cell": {"a": 3.17, "b": 4.11, "c": 14.018}, "sites": [["Sc", "4i", 0, 0, 0.3277], ["Ti", "2b", 0, 0.5, 0.5], ["Ni", "2d", 0.5, 0, 0.5], ["Ni", "4i", 0, 0, 0.1302]], "relaxed_in": "r²SCAN", "starting_structure": "a guess, made by putting other elements into another crystal's structure, and relaxing or resizing it with learned potentials"}, "values": {"filled_shells": {"Sc 3d": {"electrons_per_atom": 1.9, "centre_eV": -1.9, "lower_mark_eV": -3.7, "upper_mark_eV": -0.3}, "Ti 3d": {"electrons_per_atom": 3.0, "centre_eV": -2.36, "lower_mark_eV": -3.9, "upper_mark_eV": -0.4}, "Ni 3d": {"electrons_per_atom": 8.8, "centre_eV": -2.26, "lower_mark_eV": -3.2, "upper_mark_eV": -1.3}}, "states_at_the_fermi_level_per_eV_per_atom": 0.54, "mean_states_per_eV_per_atom_in_ranges_from_the_fermi_level": {"−1.5 to 0 eV": 0.81, "−0.3 to 0 eV": 0.62, "0 to 0.3 eV": 0.51, "0 to 1.5 eV": 0.98}, "shares_at_the_fermi_level_percent": {"Sc 3d": 34, "Ni 3d": 19, "Ti 3d": 18, "the rest": 29}, "states_at_the_fermi_level_per_eV_per_atom_of_its_element": {"Sc 3d": 0.55, "Ti 3d": 0.59, "Ni 3d": 0.21}}, "ground_state": {"method": "r²SCAN", "program": "our DFT code", "energy_above_hull_meV_per_atom": 0, "magnetic_order": "none"}, "notes_on_the_results": {"notes": ["Within 1.5 eV of the Fermi level the density of states, per eV and atom and averaged over about 0.1 eV, is highest (2.32) at the lower end of that range. Within 1.5 eV of the Fermi level it is lowest (0.50) at +0.25 eV.", "The remaining notes are on the crystal's structure and ground state.", "Learned potentials relaxed some other structures of this formula and put them higher, and DFT didn't calculate them, so one may still be lower."]}, "run_times": {"this_property": ["Our DFT code, r²SCAN single point with density of states (6 atoms, 11×11×11 k-mesh, 21×21×21 k-mesh for the density of states): 38 s on 16 vCPUs (AMD EPYC)."]}}